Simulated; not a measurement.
{"material": "P4₃2₁2 SiO₂(101) on C2/c ZrMo₂O₈(001)", "family": "junctions of semiconductors and insulators", "design": {"substrate": "ZrMo2O8", "film": "SiO2 P4_32_12", "fit": 1}, "method": "One abrupt interface between two stoichiometric slabs in vacuum, at 0 K, with the film strained to the substrate. Indices are on the axes of each space group's standard setting. Each crystal was relaxed beforehand in r²SCAN+rVV10 in VASP. The learned potential PET-MAD ranked its faces and endings, and with D3 chose the arrangement, and but for magnetic metals and some other magnets set the film's thinning and inner displacements and each slab's far face, which DFT holds as they are. r²SCAN+rVV10 in our DFT code (PAW, 480 eV, dipole correction) relaxed up to 6 Å on each side of the interface, and the same atoms of each slab alone, for up to three pairs of endings. The values are those of the pair with the highest work of separation less the cost of its two cuts, which is the potential's less what the bare slabs gain in DFT. That pair's bare film is then compared, by its shape, with a table, made once beforehand, of the substrates that this library's calculations relaxed for the same cut of its face. Here the most like of them lies clearly above the lowest in a cell that tiles this one, of those with no more paired anions. So the film is also started from that lowest slab, strained to fit, and relaxed and run in the same way as the search's. It ends 0.46 J/m² lower, so the work of separation, the film's bare levels and the dipole are that film's. The field that carries the film's band edges to the interface in the joined cell is still fitted with the search's own film. Band edges are those of the unstrained bulk crystals in HSE06, plus any spin–orbit shift, lined up by the atoms' potentials in each slab's middle, and followed to the interface along any field there. The spin–orbit shifts of ZrMo₂O₈ are from r²SCAN in VASP.", "check_against_measurements": {"summary": "The valence offsets were compared with published measurements on 103 pairs, whatever face was measured, and the conduction offsets on 40, many of them derived from measured gaps. They were 0.91 and 0.93 eV off (root mean square). Half of the valence offsets were within 0.38 eV, but 19 missed by over 1 eV, and the worst by 3.9 eV. Sorted afterwards, those with a face that is said to be made neutral by a partly filled plane, or with a warning of a field, did no better than predicting no change, and those with a gap of over 6 eV were about 1.2 eV off. The work and the dipole are unchecked. About a fifth of the library was added after this comparison: most of its magnets, ordered alloys and semimetals, every crystal of over 24 atoms, and those with Pr, Nd or a noble gas.", "properties": {"valence offset": {"bar": "missed, with a mean error in a change of 0.92 eV, against a bar of 0.35 and 1.76 for predicting no change", "least_change_taken_as_resolved": "0.95 eV"}, "conduction offset": {"bar": "missed, with a mean error in a change of 0.70 eV, against a bar of 0.35 and 1.42 for predicting no change", "least_change_taken_as_resolved": "0.95 eV"}}}, "warnings": ["Only those faces of SiO₂ that have small cells were tried, so it may have one of lower energy.", "This form of SiO₂ is keatite, and not cristobalite.", "Nothing tests how far the two crystals would react in time, or whether this interface could be grown. Other faces, endings or oxygen contents can give very different values."], "caution": "Some of these results are doubtful; see the notes after them.", "substrate": {"formula": "ZrMo2O8", "space_group": "C2/c", "lattice_lengths_A": [11.479, 7.852, 7.46], "face": "(001)", "cells_in_the_ending": 1, "outer_planes_before_relaxing": "O₂, O₂ at 0.8 Å, ZrMo₂ at 1.2 Å, O₂ at 1.6 Å", "on_the_relaxed_bare_face": "each element's outermost atom lies at a depth of 0.0 Å for O, 1.2 Å for Zr and 1.3 Å for Mo", "hse06_gap_eV": 4.33, "r2scan_rvv10_gap_without_spin_orbit_coupling_eV": 3.3, "spin_orbit_coupling_included": true, "bare_ionisation_energy_eV": 9.1, "bare_electron_affinity_eV": 4.77}, "film": {"formula": "SiO2", "space_group": "P4_32_12", "lattice_lengths_A": [7.518, 7.518, 8.595], "face": "(101)", "cells_in_the_ending": 1, "outer_planes_before_relaxing": "SiO₂, O₂ at 0.5 Å, Si₃O₃ at 0.9 Å, O₂ at 1.7 Å", "on_the_relaxed_bare_face": "each element's outermost atom lies at a depth of 0.0 Å for O and 0.9 Å for Si", "note": "The lattice lengths are the unstrained crystal's, and the bare levels the strained film's.", "hse06_gap_eV": 7.59, "r2scan_rvv10_gap_without_spin_orbit_coupling_eV": 6.26, "spin_orbit_coupling_included": false, "bare_ionisation_energy_eV": 9.13, "bare_electron_affinity_eV": 1.54}, "fit": "1 cell of SiO₂(101) on 2 of ZrMo₂O₈(001), with [010] along [010], in 90.1 Å² and 276 atoms; the film is strained by +4.5% and +0.5% in the plane and −1.8% along its normal", "values": {"valence_offset_eV": -0.06, "conduction_offset_eV": 3.2, "work_of_separation_J_per_m2": 1.35, "shortest_distance_across_A": 1.65, "interface_dipole_eV": -0.03, "alignment": "between types I and II, as the two valence edges are nearly level"}, "standard_errors": {"valence_offset_eV": 0.05, "conduction_offset_eV": 0.05, "interface_dipole_eV": 0.05}, "definitions": {"valence_offset_eV": "The film's valence edge less the substrate's.", "conduction_offset_eV": "The film's conduction edge less the substrate's.", "work_of_separation_J_per_m2": "The energy to part the interface into two relaxed slabs, with the film still strained.", "shortest_distance_across_A": "The shortest distance between an atom of the substrate and one of the film.", "interface_dipole_eV": "How far joining raises the film's levels against the substrate's, from where a common vacuum level puts them.", "standard_errors": "Rough allowances for tied endings, a field in a slab, charge in r²SCAN's bands or a semimetal's gap on the k-mesh. They aren't statistical, and leave out the method's own error."}, "search": ["the learned potential PET-MAD, with D3's dispersion, relaxed 32 placings, and has a work of separation of 1.77 J/m² for this one, against its own bare slabs", "ZrMo₂O₈ ends, before relaxing and in one cell of its face, in O₂, O₂ at 0.8 Å, ZrMo₂ at 1.2 Å, O₂ at 1.6 Å", "SiO₂ ends, before relaxing and in one cell of its face, in SiO₂, O₂ at 0.5 Å, Si₃O₃ at 0.9 Å, O₂ at 1.7 Å", "SiO₂ is chiral, and the search may have laid it in either hand"], "other_endings": [], "bonding": "shortest distance across 1.65 Å (Si–O, the film's atom first); contacts within 1.17 times their covalent radii and 0.7 Å of both atoms' shortest: Si–O 3.3 per nm² at 1.65–1.77 Å, O–Mo 2.2 per nm² at 1.89–1.93 Å, O–Zr 1.1 per nm² at 2.52 Å", "structure": {"cell_A": [[-4.434, 6.481, 0.0], [-9.474, -6.481, 0.0], [0.0, 0.0, 53.76]], "symbols": "O O O O Mo Zr Mo O O O O O O O O Mo Zr Mo O O O O O O O O Mo Zr Mo O O O O O O O O Mo Zr Mo O O O O O O O O Mo Zr Mo O O O O O O O O Mo Zr Mo O O O O O O O O Mo Zr Mo O O O O O O O O Mo Zr Mo O O O O O O O O Mo Zr Mo O O O O O O O O Mo Zr Mo O O O O O O O O Mo Zr Mo O O O O O O O O Mo Zr Mo O O O O Si O O O O O Si O Si O Si O O O O Si O Si Si O Si O O O O Si O Si O Si O O O O O Si Si O O O O O Si O Si O Si O O O O Si O Si Si O Si O O O O Si O Si O Si O O O O O Si Si O O O O O Si O Si O Si O O O O Si O Si Si O Si O O O O Si O Si O Si O O O O O Si Si O O O O O Si O Si O Si O O O O Si O Si Si O Si O O O O Si O Si O Si O O O O O Si", "substrate_atoms": 132, "positions_from_the_learned_potential_A": [[-2.48, 0.0, 6.73], [-9.35, -5.0, 6.9], [-10.57, -2.64, 7.68], [-5.38, 4.08, 7.52], [-3.75, -0.07, 7.98], [-7.48, -0.34, 7.97], [-9.19, -3.58, 8.0], [-12.39, -0.73, 7.7], [-4.15, 1.54, 8.36], [-9.34, -0.54, 9.17], [-9.82, -5.16, 9.22], [-9.03, -3.11, 9.95], [-4.53, 5.29, 9.99], [-2.98, 3.04, 10.59], [-11.22, -1.02, 10.78], [-9.79, -4.66, 11.11], [-9.12, -1.35, 11.14], [-3.26, 4.6, 11.14], [-1.68, 0.74, 11.4], [-5.96, 0.94, 11.71], [-9.96, -3.15, 12.19], [-4.95, 4.55, 12.31], [-12.24, -2.04, 13.08], [-9.75, -0.82, 13.2], [-4.27, 1.52, 13.74], [-1.58, 1.75, 14.02], [-4.47, 4.36, 14.22], [-10.59, -2.68, 14.27], [-2.94, 0.65, 14.32], [-8.51, -2.99, 14.53], [-7.32, -0.57, 14.8], [-3.15, 3.69, 15.35], [-10.58, -0.91, 15.46], [-2.94, 1.17, 16.24], [-10.37, -3.43, 16.35], [-6.2, 0.83, 16.9], [-5.01, 3.25, 17.17], [-10.58, -0.39, 17.38], [-2.93, 2.94, 17.43], [-9.05, -4.1, 17.47], [-11.95, -1.49, 17.68], [-9.26, -1.26, 17.95], [-3.77, 1.09, 18.5], [-10.76, -4.18, 18.62], [-6.05, 2.19, 19.39], [-3.56, 3.41, 19.5], [-7.5, -0.64, 19.8], [-11.84, -0.52, 20.39], [-10.29, -4.35, 20.52], [-4.4, 1.52, 20.68], [-3.79, 4.93, 20.53], [-2.32, 1.25, 20.89], [-10.55, -2.82, 21.16], [-9.01, -5.07, 21.65], [-4.43, 3.37, 21.76], [-4.2, 5.54, 22.4], [-4.27, 0.81, 22.77], [-9.34, -1.21, 23.55], [-1.73, 0.98, 23.95], [-4.58, 3.98, 23.62], [-6.16, 0.72, 23.62], [-3.18, 0.03, 24.54], [-5.84, 2.84, 24.04], [-2.98, 3.5, 24.32], [-4.92, 5.32, 24.68], [-4.84, 0.51, 25.17], [-9.43, 0.0, 6.73], [-6.83, 1.48, 6.9], [-8.05, 3.84, 7.68], [-7.9, -2.4, 7.52], [-10.7, -0.07, 7.98], [-0.53, -0.34, 7.97], [-6.67, 2.9, 8.0], [-5.44, -0.73, 7.7], [-11.1, 1.54, 8.36], [-2.38, -0.54, 9.17], [-7.3, 1.32, 9.22], [-6.51, 3.37, 9.95], [-7.06, -1.19, 9.99], [-5.5, -3.44, 10.59], [-4.27, -1.02, 10.78], [-7.27, 1.82, 11.11], [-2.17, -1.35, 11.14], [-5.78, -1.88, 11.14], [-8.64, 0.74, 11.4], [-8.48, -5.54, 11.71], [-7.44, 3.33, 12.19], [-7.47, -1.93, 12.31], [-5.29, -2.04, 13.08], [-2.79, -0.82, 13.2], [-11.22, 1.52, 13.74], [-8.53, 1.75, 14.02], [-6.99, -2.12, 14.22], [-8.07, 3.8, 14.27], [-9.89, 0.65, 14.32], [-5.99, 3.49, 14.53], [-4.8, 5.92, 14.8], [-5.67, -2.79, 15.35], [-3.63, -0.91, 15.46], [-9.89, 1.17, 16.24], [-7.85, 3.05, 16.35], [-8.72, -5.65, 16.9], [-7.53, -3.23, 17.17], [-3.63, -0.39, 17.38], [-5.46, -3.54, 17.43], [-6.53, 2.38, 17.47], [-4.99, -1.49, 17.68], [-2.3, -1.26, 17.95], [-10.73, 1.09, 18.5], [-8.24, 2.3, 18.62], [-8.57, -4.29, 19.39], [-6.08, -3.07, 19.5], [-5.0, 5.82, 19.78], [-4.86, -0.53, 20.38], [-7.74, 2.17, 20.51], [-11.34, 1.55, 20.56], [-6.3, -1.54, 20.54], [-9.24, 1.25, 20.77], [-8.04, 3.7, 21.13], [-6.43, 1.48, 21.63], [-7.13, -3.09, 21.66], [-6.54, -1.0, 22.43], [-10.94, 0.92, 22.53], [-3.21, -1.5, 23.86], [-8.27, 1.21, 23.74], [-7.25, -2.58, 23.51], [-9.14, -5.75, 23.69], [-9.86, 0.39, 23.9], [-8.58, -3.7, 23.8], [-5.96, -3.45, 24.13], [-6.91, -1.08, 24.81], [-11.93, -0.07, 24.53], [-0.16, 0.18, 45.89], [-3.96, 0.73, 47.03], [-4.38, 5.44, 46.94], [-1.44, 1.1, 45.98], [-5.97, 3.47, 46.17], [-3.32, 3.1, 45.85], [-7.29, 2.87, 45.58], [-8.3, -5.5, 45.62], [-3.11, 1.39, 45.95], [-9.69, -0.53, 46.02], [-4.49, 4.14, 45.98], [-7.32, 1.36, 45.27], [-4.06, -2.63, 45.42], [-6.39, -3.73, 44.99], [-6.17, -1.03, 44.95], [-7.34, -4.93, 44.42], [-3.4, 1.0, 44.38], [-9.83, -0.74, 44.49], [-5.51, -2.45, 44.6], [-4.77, 5.24, 44.63], [-7.02, 0.13, 44.18], [-10.94, 0.33, 43.8], [-8.41, -0.41, 43.64], [-10.19, -2.26, 43.95], [-8.35, -4.23, 43.37], [-2.66, 0.98, 42.96], [-5.07, -2.4, 43.05], [-5.25, 5.0, 42.98], [-6.18, 0.86, 43.02], [-9.69, -3.42, 42.95], [-2.12, -0.57, 42.74], [-1.4, 1.95, 42.8], [-5.52, 3.4, 42.8], [-3.82, 1.43, 41.9], [-4.02, 5.52, 42.11], [-5.37, 1.88, 42.07], [-5.42, -2.68, 41.5], [-9.32, -2.78, 41.53], [-9.82, 2.18, 41.35], [-6.84, -2.0, 41.1], [-11.5, 0.23, 40.89], [-8.9, -0.28, 40.73], [-12.88, -0.56, 40.66], [-4.24, -2.04, 40.62], [-8.38, -1.83, 40.63], [-6.0, 1.83, 40.59], [-10.06, 0.83, 40.49], [-12.54, -1.96, 39.92], [-9.48, -6.07, 39.86], [-2.41, -0.55, 39.48], [-2.06, 2.09, 39.32], [-3.47, -1.75, 39.23], [-8.51, -2.37, 39.13], [-5.99, 2.24, 39.03], [-1.39, 0.63, 39.04], [-10.07, 1.29, 38.94], [-3.02, 3.31, 38.84], [-7.11, 3.38, 38.76], [-4.52, 2.78, 38.6], [-6.27, 0.87, 38.21], [-4.56, -1.26, 38.14], [-8.08, -2.57, 37.58], [-1.02, 0.5, 37.48], [-10.64, 1.38, 37.44], [-11.94, -2.56, 37.45], [-5.76, -0.44, 37.41], [-7.46, -4.05, 37.36], [-6.99, -1.44, 37.18], [-11.06, -0.12, 36.97], [-9.42, -2.31, 36.71], [-9.43, 1.92, 36.53], [-10.92, -1.69, 36.56], [-1.31, 0.13, 35.95], [-5.21, 0.03, 35.97], [-5.71, 4.99, 35.8], [-2.73, 0.81, 35.54], [-7.39, 3.04, 35.33], [-4.79, 2.53, 35.18], [-8.77, 2.25, 35.1], [-9.6, -5.71, 35.06], [-4.27, 0.98, 35.08], [-11.36, -1.85, 35.03], [-5.95, 3.64, 34.93], [-8.44, 0.85, 34.37], [-5.37, -3.26, 34.3], [-7.78, -4.22, 33.92], [-7.42, -1.59, 33.76], [-8.84, -5.42, 33.68], [-4.41, 0.44, 33.57], [-11.36, -1.43, 33.47], [-6.75, -3.05, 33.49], [-5.96, 4.09, 33.38], [-8.38, -0.36, 33.28], [-12.48, -0.29, 33.2], [-9.89, -0.89, 33.04], [-11.64, -2.8, 32.65], [-9.93, -4.93, 32.59], [-3.98, 0.24, 32.03], [-6.39, -3.18, 31.92], [-6.54, 4.19, 31.88], [-7.84, 0.25, 31.9], [-1.65, 2.37, 31.85], [-3.35, -1.24, 31.8], [-2.89, 1.37, 31.63], [-6.95, 2.69, 31.41], [-5.32, 0.5, 31.16], [-5.32, 4.73, 30.98], [-6.82, 1.12, 31.01], [-6.67, -3.62, 30.39], [-10.6, -3.58, 30.45], [-11.08, 1.23, 30.32], [-8.07, -2.88, 30.0], [-12.69, -0.74, 29.77], [-10.12, -1.21, 29.39], [-4.58, 4.93, 29.55], [-5.51, -3.05, 29.4], [-9.61, -2.76, 29.5], [-7.31, 0.95, 29.5], [-11.3, -0.05, 29.31], [-4.2, 3.44, 29.02], [-1.1, -0.68, 28.54], [-3.44, -1.71, 28.48], [-3.33, 0.91, 28.56], [-4.61, -2.76, 28.1], [-9.7, -3.63, 28.14], [-7.17, 1.29, 27.94], [-2.6, -0.43, 27.96], [-11.39, 0.62, 27.85], [-4.16, 2.19, 28.0], [-8.32, 2.37, 27.55], [-5.69, 1.85, 27.63], [-7.37, -0.1, 27.14], [-5.49, -2.04, 26.94], [-9.12, -3.74, 26.65], [-2.58, -0.3, 26.33], [-11.68, 0.2, 26.25], [-3.38, 2.62, 26.65], [-6.9, -1.45, 26.42], [-8.63, -5.21, 26.11], [-7.95, -2.65, 26.52], [-12.0, -1.41, 26.59], [-10.38, -3.35, 25.71], [-10.09, 0.56, 25.76], [-11.88, -2.84, 25.89]], "relaxed_positions_A": [[-2.48, 0.0, 6.73], [-9.35, -5.0, 6.9], [-10.57, -2.64, 7.68], [-5.38, 4.08, 7.52], [-3.75, -0.07, 7.98], [-7.48, -0.34, 7.97], [-9.19, -3.58, 8.0], [-12.39, -0.73, 7.7], [-4.15, 1.54, 8.36], [-9.34, -0.54, 9.17], [-9.82, -5.16, 9.22], [-9.03, -3.11, 9.95], [-4.53, 5.29, 9.99], [-2.98, 3.04, 10.59], [-11.22, -1.02, 10.78], [-9.79, -4.66, 11.11], [-9.12, -1.35, 11.14], [-3.26, 4.6, 11.14], [-1.68, 0.74, 11.4], [-5.96, 0.94, 11.71], [-9.96, -3.15, 12.19], [-4.95, 4.55, 12.31], [-12.24, -2.04, 13.08], [-9.75, -0.82, 13.2], [-4.27, 1.52, 13.74], [-1.58, 1.75, 14.02], [-4.47, 4.36, 14.22], [-10.59, -2.68, 14.27], [-2.94, 0.65, 14.32], [-8.51, -2.99, 14.53], [-7.32, -0.57, 14.8], [-3.15, 3.69, 15.35], [-10.58, -0.91, 15.46], [-2.94, 1.17, 16.24], [-10.37, -3.43, 16.35], [-6.2, 0.83, 16.9], [-5.01, 3.25, 17.17], [-10.58, -0.39, 17.38], [-2.93, 2.94, 17.43], [-9.05, -4.1, 17.47], [-11.95, -1.49, 17.68], [-9.26, -1.26, 17.95], [-3.77, 1.09, 18.5], [-10.76, -4.18, 18.62], [-6.05, 2.19, 19.39], [-3.56, 3.41, 19.5], [-7.5, -0.64, 19.84], [-11.9, -0.5, 20.37], [-10.29, -4.31, 20.52], [-4.38, 1.52, 20.67], [-3.83, 4.92, 20.55], [-2.31, 1.29, 20.9], [-10.55, -2.76, 21.11], [-9.03, -5.03, 21.68], [-4.44, 3.36, 21.75], [-4.21, 5.54, 22.42], [-4.25, 0.8, 22.81], [-9.42, -1.25, 23.54], [-1.73, 0.98, 23.95], [-4.59, 3.98, 23.62], [-6.18, 0.72, 23.64], [-3.22, 0.04, 24.5], [-5.85, 2.83, 24.04], [-2.99, 3.48, 24.29], [-4.91, 5.31, 24.71], [-4.89, 0.45, 25.18], [-9.43, 0.0, 6.73], [-6.83, 1.48, 6.9], [-8.05, 3.84, 7.68], [-7.9, -2.4, 7.52], [-10.7, -0.07, 7.98], [-0.53, -0.34, 7.97], [-6.67, 2.9, 8.0], [-5.44, -0.73, 7.7], [-11.1, 1.54, 8.36], [-2.38, -0.54, 9.17], [-7.3, 1.32, 9.22], [-6.51, 3.37, 9.95], [-7.06, -1.19, 9.99], [-5.5, -3.44, 10.59], [-4.27, -1.02, 10.78], [-7.27, 1.82, 11.11], [-2.17, -1.35, 11.14], [-5.78, -1.88, 11.14], [-8.64, 0.74, 11.4], [-8.48, -5.54, 11.71], [-7.44, 3.33, 12.19], [-7.47, -1.93, 12.31], [-5.29, -2.04, 13.08], [-2.79, -0.82, 13.2], [-11.22, 1.52, 13.74], [-8.53, 1.75, 14.02], [-6.99, -2.12, 14.22], [-8.07, 3.8, 14.27], [-9.89, 0.65, 14.32], [-5.99, 3.49, 14.53], [-4.8, 5.92, 14.8], [-5.67, -2.79, 15.35], [-3.63, -0.91, 15.46], [-9.89, 1.17, 16.24], [-7.85, 3.05, 16.35], [-8.72, -5.65, 16.9], [-7.53, -3.23, 17.17], [-3.63, -0.39, 17.38], [-5.46, -3.54, 17.43], [-6.53, 2.38, 17.47], [-4.99, -1.49, 17.68], [-2.3, -1.26, 17.95], [-10.73, 1.09, 18.5], [-8.24, 2.3, 18.62], [-8.57, -4.29, 19.39], [-6.08, -3.07, 19.5], [-5.06, 5.79, 19.81], [-4.86, -0.51, 20.37], [-7.73, 2.17, 20.51], [-11.32, 1.53, 20.57], [-6.28, -1.55, 20.55], [-9.22, 1.26, 20.76], [-8.04, 3.71, 21.12], [-6.42, 1.48, 21.64], [-7.12, -3.1, 21.66], [-6.47, -1.03, 22.45], [-10.92, 0.91, 22.5], [-3.2, -1.51, 23.86], [-8.27, 1.14, 23.74], [-7.16, -2.62, 23.52], [-9.18, -5.73, 23.7], [-9.88, 0.36, 23.89], [-8.5, -3.71, 23.85], [-5.85, -3.5, 24.1], [-6.95, -1.14, 24.81], [-11.94, -0.04, 24.51], [-0.19, 0.17, 45.87], [-3.99, 0.72, 47.01], [-4.41, 5.43, 46.92], [-1.47, 1.09, 45.96], [-6.01, 3.46, 46.15], [-3.35, 3.09, 45.83], [-7.32, 2.86, 45.56], [-8.33, -5.51, 45.6], [-3.14, 1.38, 45.93], [-9.73, -0.54, 46.0], [-4.52, 4.13, 45.96], [-7.36, 1.35, 45.25], [-4.1, -2.64, 45.4], [-6.42, -3.74, 44.97], [-6.2, -1.04, 44.92], [-7.37, -4.94, 44.4], [-3.44, 0.99, 44.35], [-9.87, -0.75, 44.47], [-5.55, -2.46, 44.57], [-4.81, 5.23, 44.61], [-7.06, 0.12, 44.16], [-10.97, 0.32, 43.78], [-8.45, -0.42, 43.61], [-10.22, -2.27, 43.93], [-8.38, -4.24, 43.35], [-2.7, 0.97, 42.94], [-5.1, -2.41, 43.03], [-5.28, 4.99, 42.96], [-6.21, 0.85, 43.0], [-9.72, -3.43, 42.93], [-2.15, -0.58, 42.72], [-1.43, 1.94, 42.78], [-5.55, 3.39, 42.78], [-3.85, 1.42, 41.88], [-4.05, 5.51, 42.09], [-5.4, 1.87, 42.05], [-5.45, -2.69, 41.48], [-9.35, -2.79, 41.51], [-9.85, 2.17, 41.33], [-6.87, -2.01, 41.07], [-11.53, 0.22, 40.87], [-8.93, -0.29, 40.71], [-12.91, -0.57, 40.64], [-4.27, -2.05, 40.6], [-8.41, -1.84, 40.61], [-6.03, 1.82, 40.57], [-10.09, 0.82, 40.46], [-12.58, -1.97, 39.9], [-9.51, -6.08, 39.84], [-2.44, -0.56, 39.46], [-2.09, 2.08, 39.3], [-3.5, -1.76, 39.21], [-8.55, -2.38, 39.11], [-6.02, 2.23, 39.01], [-1.42, 0.62, 39.02], [-10.1, 1.28, 38.92], [-3.05, 3.3, 38.82], [-7.15, 3.37, 38.73], [-4.56, 2.77, 38.58], [-6.3, 0.86, 38.19], [-4.59, -1.27, 38.12], [-8.12, -2.58, 37.56], [-1.05, 0.48, 37.46], [-10.68, 1.37, 37.41], [-11.97, -2.57, 37.43], [-5.79, -0.45, 37.39], [-7.49, -4.06, 37.34], [-7.03, -1.45, 37.16], [-11.09, -0.13, 36.94], [-9.46, -2.32, 36.69], [-9.46, 1.91, 36.51], [-10.96, -1.7, 36.54], [-1.34, 0.12, 35.93], [-5.25, 0.02, 35.95], [-5.75, 4.98, 35.77], [-2.76, 0.8, 35.52], [-7.43, 3.03, 35.31], [-4.82, 2.52, 35.16], [-8.81, 2.24, 35.08], [-9.64, -5.72, 35.04], [-4.31, 0.97, 35.06], [-11.4, -1.86, 35.01], [-5.98, 3.63, 34.91], [-8.47, 0.84, 34.34], [-5.4, -3.27, 34.28], [-7.81, -4.23, 33.9], [-7.46, -1.6, 33.74], [-8.87, -5.43, 33.65], [-4.44, 0.43, 33.55], [-11.39, -1.44, 33.45], [-6.79, -3.06, 33.46], [-6.0, 4.08, 33.36], [-8.42, -0.37, 33.26], [-12.51, -0.3, 33.18], [-9.92, -0.9, 33.02], [-11.67, -2.81, 32.63], [-9.96, -4.94, 32.57], [-4.01, 0.23, 32.01], [-6.42, -3.19, 31.9], [-6.57, 4.18, 31.86], [-7.87, 0.24, 31.87], [-1.68, 2.36, 31.83], [-3.39, -1.25, 31.78], [-2.92, 1.36, 31.61], [-6.98, 2.68, 31.39], [-5.35, 0.49, 31.13], [-5.35, 4.72, 30.96], [-6.85, 1.11, 30.99], [-6.69, -3.64, 30.37], [-10.62, -3.59, 30.43], [-11.1, 1.22, 30.3], [-8.09, -2.91, 29.95], [-12.71, -0.76, 29.76], [-10.14, -1.22, 29.37], [-4.62, 4.92, 29.53], [-5.53, -3.07, 29.38], [-9.64, -2.77, 29.48], [-7.33, 0.93, 29.47], [-11.32, -0.06, 29.3], [-4.23, 3.44, 28.98], [-1.12, -0.69, 28.51], [-3.46, -1.71, 28.46], [-3.35, 0.9, 28.54], [-4.62, -2.77, 28.08], [-9.77, -3.65, 28.12], [-7.2, 1.28, 27.92], [-2.62, -0.43, 27.92], [-11.43, 0.6, 27.84], [-4.18, 2.18, 27.97], [-8.33, 2.37, 27.52], [-5.71, 1.83, 27.6], [-7.4, -0.11, 27.12], [-5.51, -2.05, 26.92], [-9.16, -3.76, 26.65], [-2.61, -0.29, 26.3], [-11.7, 0.19, 26.24], [-3.4, 2.6, 26.62], [-6.92, -1.47, 26.43], [-8.66, -5.23, 26.12], [-7.97, -2.69, 26.57], [-12.03, -1.42, 26.55], [-10.39, -3.36, 25.69], [-10.11, 0.52, 25.76], [-11.9, -2.86, 25.86]], "largest_force_eV_per_A": 0.069}, "notes_on_the_results": {"warnings": ["The slab of SiO₂ carries a field, by which its levels are put 0.33 eV higher at the interface than in its middle. The values are less sure for that.", "Alone, the slab of SiO₂ has states deep in its gap, as a face that isn't fully reconstructed does. Its bare levels, the dipole and the work may therefore be far from a real surface's, and so may the line-up where the crystals hardly bond.", "Alone, the slab of SiO₂ has rearranged, moving an atom of O by 3.1 Å. Its bare levels are that slab's, and the work is measured against it.", "The joined cell is the search's own, and wasn't started again from the lower bare film, so it may not be the lowest. A lower one would have a higher work, and could have another line-up and dipole.", "The comparison with measurements had each search's own bare slabs and joined cell, so it doesn't test a work that is found this way."]}, "run_times": ["structure search with the learned potential PET-MAD and D3 (276 atoms): 1,308 s on 16 vCPUs (AMD EPYC).", "r²SCAN+rVV10 potentials and edges of a bulk crystal in our DFT code, 2 runs (22 to 36 atoms): 9 to 17 s each on 16 vCPUs (AMD EPYC, Intel Xeon).", "HSE06 band edges of a bulk crystal in our DFT code, 2 runs (22 to 36 atoms): 9 to 20 s each on 60 vCPUs (AMD EPYC).", "r²SCAN+rVV10 relaxation of a slab in our DFT code, 3 runs (132 to 276 atoms): 77 to 1,336 s each on 16 vCPUs (AMD EPYC, Intel Xeon).", "r²SCAN+rVV10 single point of a slab in our DFT code, 3 runs (132 to 276 atoms): 59 to 567 s each on 16 vCPUs (AMD EPYC, Intel Xeon).", "r²SCAN+rVV10 relaxation of the film that starts from the table's slab in our DFT code (144 atoms): 546 s on 16 vCPUs (Intel Xeon).", "r²SCAN+rVV10 single point of the film that starts from the table's slab in our DFT code (144 atoms): 133 s on 16 vCPUs (Intel Xeon).", "HSE06 band edges of ZrMo₂O₈, at listed points and over the zone, in our DFT code (22 atoms): 24 s on 16 vCPUs (AMD EPYC).", "HSE06 band edges of SiO₂, at listed points and over the zone, in our DFT code (36 atoms): 16 s on 16 vCPUs (AMD EPYC)."]}